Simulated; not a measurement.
{"property": "segregation of a dopant, solute or vacancy to a planar fault", "host": "SiC", "host_structure": "4H", "fault": "double Shockley stacking fault (6,2) on (0 0 0 1)", "guest": "P on a site of Si, at a charge of +1", "series": ["Guests on sites of Si at the double Shockley stacking fault (6,2) on (0 0 0 1) in 4H-SiC"], "definition": "A segregation energy is that of the cell with the guest at a site, less that with it at the reference, 14.2 Å from the fault's middle. A negative one means that the fault binds the guest. The fault's numbers are Zhdanov's, counted towards the Si face. The cell has a uniform background of opposite charge, and no free carriers. The record is for this charge alone, which needn't be the stable one. The fault is polar: in r²SCAN an electron's potential energy steps by −0.258 eV across it, as the height rises towards the cation face. So a positive guest lies 0.258 eV higher anywhere above the fault, until free carriers screen the step. Its energies are shifted to count from the crystal on the other side, with the repeated cell's own field taken out. Every method takes r²SCAN's step, so they agree more than they otherwise would. The perfect crystal has two unlike sites, and the reference is the lower, which is cubic. Far from the fault the hexagonal one lies 0.047 eV higher in r²SCAN, and that much of such a site's energy isn't the fault's doing.", "method": "r²SCAN in VASP 6.6.1, with plane waves and PAW, in a fixed periodic cell of 288 sites, in which the faults lie 30 Å apart and the guest 10.7 Å from its images. The learned potential PET-MAD, which knows no charge, relaxed 24 starts, with the guest or its neighbours pushed off each site. r²SCAN relaxed every atom, from each ideal site, shaken and without symmetry. It took the PAW files C, Si and P, and our own optimiser moved the atoms. Any Bader charges are critic2's, on VASP's grid, and any moments are within the PAW spheres. The plane waves had a cutoff of 500 eV, with Gaussian smearing of 0.01 eV, and energies are taken to zero width. The k-mesh was 2×2×1, shifted off Γ. Each final structure was run with and without spin, unless it had closed shells and a gap of over 0.4 eV, and the lower state kept. HSE06 and PBEsol repeated the main sites as single points on r²SCAN's structures, at 500 and 500 eV. The structures were scaled by 1.001 for PBEsol, which brings the pure host to that functional's own volume. HSE06 began from r²SCAN's spin, at the one k-point (¼, ¼, ¼) and with a coarser grid for the orbitals, and its energies add r²SCAN's change from those to its own mesh and grid. There is no spin–orbit coupling, and no vibration or temperature. Neighbours are listed out to 2.30 Å, or to 1.22 times the nearest one's distance if that is more. The clean fault's and the perfect crystal's values are from smaller cells, with their own meshes and cutoffs. VASP's warning BRMIX is harmless where it comes from starting a charged cell with neutral atoms' densities.", "known_errors": "No segregation energy has been checked against a measurement. Wider or longer cells moved ten guests' energies by 0.003 eV (3%) on average, and at most by 0.019. A search with about three times the starts, and harder shakes, changed one of 32 cases drawn at random by over 0.01 eV: an interstitial H, by 0.08. None of those guests had a lone pair. Any checks and tests that are quoted were made in another program, our DFT code, on like cells. On 33 cases in semiconductors, the two programs' segregation energies differed on average by 0.005 eV (2%) in r²SCAN and 0.004 (2%) in HSE06, and at most by 0.04 of 1.5 eV.", "segregation_energy_on_the_site_nearest_the_fault's_middle_eV": {"r2SCAN": 0.1, "HSE06": 0.098, "PBEsol": 0.1}, "agreement": "The methods agree on the sign. They span 0.002, or 2% of their mean size.", "lowest_site_near_the_fault": {"height_ang": -3.46, "segregation_energy_eV": {"r2SCAN": 0.037, "HSE06": 0.032, "PBEsol": 0.038}}, "sites": [{"height_ang": -0.95, "segregation_energy_eV": {"r2SCAN": 0.1, "HSE06": 0.098, "PBEsol": 0.1}, "r2SCAN": {"without_the_guest": {"stacking": "cubic", "neighbours_ang": "3 C at 1.883, 1 C at 1.888"}, "neighbours_ang": "4 C at 1.819", "move_off_the_site_ang": 0.0, "bader_charge_e": 2.1, "gap_on_a_mesh_that_misses_the_band_edges_eV": 1.94}}, {"height_ang": 1.57, "segregation_energy_eV": {"r2SCAN": 0.165, "HSE06": 0.165, "PBEsol": 0.164}, "r2SCAN": {"without_the_guest": {"stacking": "cubic", "neighbours_ang": "3 C at 1.883, 1 C at 1.888"}, "neighbours_ang": "4 C at 1.819", "move_off_the_site_ang": 0.0, "bader_charge_e": 2.1, "gap_on_a_mesh_that_misses_the_band_edges_eV": 1.9}}, {"height_ang": -3.46, "segregation_energy_eV": {"r2SCAN": 0.037, "HSE06": 0.032, "PBEsol": 0.038}, "r2SCAN": {"without_the_guest": {"stacking": "cubic", "neighbours_ang": "3 C at 1.883, 1 C at 1.888"}, "neighbours_ang": "4 C at 1.819", "move_off_the_site_ang": 0.0, "bader_charge_e": 2.1, "gap_on_a_mesh_that_misses_the_band_edges_eV": 2.03}}, {"height_ang": 4.08, "segregation_energy_eV": {"r2SCAN": 0.231}, "r2SCAN": {"without_the_guest": {"stacking": "cubic", "neighbours_ang": "4 C at 1.884"}, "neighbours_ang": "4 C at 1.818", "move_off_the_site_ang": 0.0, "bader_charge_e": 2.1, "gap_on_a_mesh_that_misses_the_band_edges_eV": 1.92}}, {"height_ang": -13.53, "segregation_energy_eV": {"r2SCAN": 0.047}, "r2SCAN": {"without_the_guest": {"stacking": "hexagonal", "neighbours_ang": "3 C at 1.885, 1 C at 1.892"}, "neighbours_ang": "3 C at 1.820, 1 C at 1.829", "move_off_the_site_ang": 0.0, "bader_charge_e": 2.0, "gap_on_a_mesh_that_misses_the_band_edges_eV": 2.4}}, {"height_ang": 14.15, "role": "the reference", "stands_at_eV": 0.258, "r2SCAN": {"without_the_guest": {"stacking": "cubic", "neighbours_ang": "4 C at 1.883"}, "neighbours_ang": "4 C at 1.817", "move_off_the_site_ang": 0.0, "bader_charge_e": 2.2, "gap_on_a_mesh_that_misses_the_band_edges_eV": 2.35}}], "clean_fault_r2SCAN": {"energy_mJ_per_m2": -1.0, "expansion_along_the_normal_ang": -0.014, "volume_for_each_site_ang3": 10.31}, "perfect_crystal_r2SCAN": {"space_group": "P6_3mc (186)", "unstrained_cell_to_which_the_indices_refer": {"a_ang": 3.076, "b_ang": 3.076, "c_ang": 10.071, "alpha": 90.0, "beta": 90.0, "gamma": 120.0}, "bulk_modulus_at_fixed_shape_and_sites_GPa": 228, "unstrained_gap_on_its_own_denser_mesh_eV": 2.61}, "structures_r2SCAN": {"about": "The atoms are those nearest the guest, in Å from it, with z along the fault's normal.", "cell_ang": [[9.228, -5.328, 0.0], [0.0, 10.655, 0.0], [-1.538, 0.888, 30.199]], "at_a_height_of_-0.95_ang": ["P 0.000 0.000 0.000", "C 1.485 -0.857 -0.606", "C -1.484 -0.857 -0.606", "C 0.000 1.714 -0.606", "C 0.000 0.000 1.820", "Si 1.554 2.660 0.011", "Si 3.081 0.016 0.011", "Si -1.526 -2.676 0.011", "Si 1.527 -2.676 0.011", "Si -3.081 0.016 0.011", "Si -1.554 2.660 0.011", "Si 1.553 0.896 2.510", "Si 0.000 -1.793 2.510", "Si -1.553 0.896 2.510", "Si 1.528 -0.882 -2.532", "Si -1.528 -0.882 -2.533", "Si 0.000 1.764 -2.533"], "at_the_reference": ["P 0.000 0.000 0.000", "C -1.483 -0.856 -0.607", "C 0.000 0.000 1.817", "C 1.483 -0.856 -0.607", "C 0.000 1.713 -0.607", "Si 1.554 2.660 0.008", "Si 3.081 0.016 0.008", "Si -1.527 -2.676 0.008", "Si 1.527 -2.676 0.008", "Si -3.081 0.016 0.008", "Si -1.554 2.660 0.008", "Si -1.552 0.896 2.513", "Si 1.553 0.896 2.512", "Si 0.001 -1.793 2.513", "Si -1.530 -0.883 -2.538", "Si 1.529 -0.883 -2.538", "Si -0.001 1.766 -2.538", "C -0.001 0.000 -3.161"]}, "run_times": ["r²SCAN relaxation of the perfect crystal, in VASP (8 atoms): 614 s on 16 vCPUs (AMD EPYC).", "r²SCAN relaxation of a fault, with single points of it and of the perfect crystal, in VASP, 2 runs (24 to 40 atoms): 540 to 1,242 s each on 32 vCPUs (AMD EPYC).", "a search of a guest's sites and forms on the learned potential PET-MAD (288 atoms): 177 s on 16 vCPUs (AMD EPYC).", "r²SCAN runs of the wide cell without a guest, in VASP, 2 runs (288 atoms): 1,045 to 5,371 s each on 32 vCPUs (AMD EPYC, Intel Xeon).", "r²SCAN relaxation and single point of a guest at one site, in VASP, 6 runs (288 atoms): 3,300 to 6,840 s each on 32 vCPUs (AMD EPYC).", "HSE06 single points on r²SCAN's structures, in VASP, 4 runs (288 atoms): 1,967 to 2,873 s each on 32 vCPUs (AMD EPYC).", "PBEsol search for the perfect crystal's volume, in VASP (8 atoms): 41 s on 16 vCPUs (AMD EPYC).", "PBEsol single points on r²SCAN's structures, in VASP, 4 runs (288 atoms): 294 to 400 s each on 32 vCPUs (AMD EPYC)."]}